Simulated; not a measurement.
{"series": "Solutes and the host's own atoms diffusing along the Σ11 (113)[1-10] symmetric tilt boundary of Au (fcc)", "what_changes": "the moving element", "about": "These values are gathered from the members' own records, and the series may have further members that aren't given here. A pair of members is compared in the methods that have both. The methods disagree on it if two put it in opposite orders, each by more than any stated margin, and it's otherwise too close to tell if one is within that margin. Signs are counted likewise. A percentage is null where the mean size is within the margin. Agreement between methods doesn't show that they're right.", "quantities": [{"quantity": "activation energy in the easiest direction, in eV", "methods_and_checks": ["r²SCAN forms and saddles in the DFT code, from a learned potential's search, with the other methods as single points on those structures, scaled to their own lattices. They're at 0 K, with one defect in a small periodic cell. Each activation energy counts from the lowest state in its own cell, so a boundary that binds the mover can have a higher one than the crystal and still carry more. H, B, C, N and O were made to travel only as interstitials. This sort missed its lab check, of activation energies in metals. Differences between guests in one metal were off by 0.41 eV, or 148% of their measured size. Differences between metals' self-diffusion were off by 0.50 eV, or 54% of their measured size. Most guests' measurements are of the triple product, which includes segregation, and were compared with the route's top over the guest in the perfect crystal. The median of three of our higher-energy boundaries stood for a polycrystal. Each was taken in its easiest direction, though a real polycrystal needs the harder ones too."], "members": [{"member": "H", "r²SCAN": 0.2, "PBEsol": 0.14, "RPBE": 0.19}, {"member": "B", "note": "For B as an interstitial, at the boundary: at its highest point along [1-10] the two sides have sheared by 0.6 Å, which one defect couldn't do to a wide boundary, so that barrier may depend on the cell's width.", "r²SCAN": 0.48, "PBEsol": 0.65, "RPBE": 0.42}, {"member": "C", "note": "For C as an interstitial, at the boundary: at its highest point along [1-10] the two sides have sheared by 0.5 Å, which one defect couldn't do to a wide boundary, so that barrier may depend on the cell's width.", "r²SCAN": 0.6, "PBEsol": 0.73, "RPBE": 0.5}, {"member": "N", "r²SCAN": 0.67, "PBEsol": 0.74, "RPBE": 0.54}, {"member": "O", "r²SCAN": 0.5, "PBEsol": 0.56, "RPBE": 0.4}, {"member": "F", "r²SCAN": 0.66, "PBEsol": 0.88, "RPBE": 0.48}, {"member": "Si", "r²SCAN": 0.45, "PBEsol": 0.78, "RPBE": 0.42}, {"member": "S", "r²SCAN": 0.6, "PBEsol": 0.84, "RPBE": 0.49}, {"member": "Cl", "r²SCAN": 0.83, "PBEsol": 0.89, "RPBE": 0.72}, {"member": "Au's own atoms", "r²SCAN": 0.6, "PBEsol": 0.8, "RPBE": 0.46}], "agreement": {"margin": 0.05, "all methods": {"on_each_member's_sign": {"agree": 10, "disagree": 0}, "on_each_pair's_order": {"agree": 26, "disagree": 3, "too_close_to_tell": 16}}, "PBEsol against r²SCAN": {"on_each_member's_sign": {"agree": 10, "disagree": 0}, "on_each_pair's_order": {"agree": 29, "disagree": 2, "too_close_to_tell": 14}, "mean_difference": 0.142, "mean_absolute_difference_as_percent_of_the_mean_size": 27.5, "mean_absolute_difference_in_changes_between_members_as_percent_of_their_mean_size": 71.3}, "RPBE against r²SCAN": {"on_each_member's_sign": {"agree": 10, "disagree": 0}, "on_each_pair's_order": {"agree": 31, "disagree": 0, "too_close_to_tell": 14}, "mean_difference": -0.097, "mean_absolute_difference_as_percent_of_the_mean_size": 17.4, "mean_absolute_difference_in_changes_between_members_as_percent_of_their_mean_size": 32.0}}}, {"quantity": "segregation energy of the lowest state, in eV (negative where it's bound)", "methods_and_checks": ["r²SCAN forms and saddles in the DFT code, from a learned potential's search, with the other methods as single points on those structures, scaled to their own lattices. They're at 0 K, with one defect in a small periodic cell. Each activation energy counts from the lowest state in its own cell, so a boundary that binds the mover can have a higher one than the crystal and still carry more. H, B, C, N and O were made to travel only as interstitials. This sort missed its lab check, of activation energies in metals. Differences between guests in one metal were off by 0.41 eV, or 148% of their measured size. Differences between metals' self-diffusion were off by 0.50 eV, or 54% of their measured size. Most guests' measurements are of the triple product, which includes segregation, and were compared with the route's top over the guest in the perfect crystal. The median of three of our higher-energy boundaries stood for a polycrystal. Each was taken in its easiest direction, though a real polycrystal needs the harder ones too."], "members": [{"member": "H", "r²SCAN": -0.24, "PBEsol": -0.23, "RPBE": -0.21}, {"member": "B", "note": "For B as an interstitial, at the boundary: at its highest point along [1-10] the two sides have sheared by 0.6 Å, which one defect couldn't do to a wide boundary, so that barrier may depend on the cell's width.", "r²SCAN": -0.41, "PBEsol": -0.55, "RPBE": -0.29}, {"member": "C", "note": "For C as an interstitial, at the boundary: at its highest point along [1-10] the two sides have sheared by 0.5 Å, which one defect couldn't do to a wide boundary, so that barrier may depend on the cell's width.", "r²SCAN": -0.55, "PBEsol": -0.72, "RPBE": -0.43}, {"member": "N", "r²SCAN": -0.35, "PBEsol": -0.5, "RPBE": -0.26}, {"member": "O", "r²SCAN": -0.32, "PBEsol": -0.43, "RPBE": -0.2}, {"member": "F", "r²SCAN": -0.12, "PBEsol": -0.15, "RPBE": -0.16}, {"member": "Si", "r²SCAN": -0.44, "PBEsol": -0.37, "RPBE": -0.41}, {"member": "S", "r²SCAN": -0.3, "PBEsol": -0.33, "RPBE": -0.31}, {"member": "Cl", "r²SCAN": -0.39, "PBEsol": -0.46, "RPBE": -0.33}], "agreement": {"margin": 0.05, "all methods": {"on_each_member's_sign": {"agree": 9, "disagree": 0}, "on_each_pair's_order": {"agree": 17, "disagree": 5, "too_close_to_tell": 14}}, "PBEsol against r²SCAN": {"on_each_member's_sign": {"agree": 9, "disagree": 0}, "on_each_pair's_order": {"agree": 24, "disagree": 2, "too_close_to_tell": 10}, "mean_difference": -0.0689, "mean_absolute_difference_as_percent_of_the_mean_size": 25.0, "mean_absolute_difference_in_changes_between_members_as_percent_of_their_mean_size": 66.7}, "RPBE against r²SCAN": {"on_each_member's_sign": {"agree": 9, "disagree": 0}, "on_each_pair's_order": {"agree": 21, "disagree": 0, "too_close_to_tell": 15}, "mean_difference": 0.0578, "mean_absolute_difference_as_percent_of_the_mean_size": 19.9, "mean_absolute_difference_in_changes_between_members_as_percent_of_their_mean_size": 48.7}}}, {"quantity": "activation energy in the easiest direction less the perfect crystal's, in eV", "methods_and_checks": ["r²SCAN forms and saddles in the DFT code, from a learned potential's search, with the other methods as single points on those structures, scaled to their own lattices. They're at 0 K, with one defect in a small periodic cell. Each activation energy counts from the lowest state in its own cell, so a boundary that binds the mover can have a higher one than the crystal and still carry more. H, B, C, N and O were made to travel only as interstitials. This sort missed its lab check, of activation energies in metals. Differences between guests in one metal were off by 0.41 eV, or 148% of their measured size. Differences between metals' self-diffusion were off by 0.50 eV, or 54% of their measured size. Most guests' measurements are of the triple product, which includes segregation, and were compared with the route's top over the guest in the perfect crystal. The median of three of our higher-energy boundaries stood for a polycrystal. Each was taken in its easiest direction, though a real polycrystal needs the harder ones too."], "members": [{"member": "H", "r²SCAN": 0.03, "PBEsol": 0.02, "RPBE": 0.04}, {"member": "B", "note": "For B as an interstitial, at the boundary: at its highest point along [1-10] the two sides have sheared by 0.6 Å, which one defect couldn't do to a wide boundary, so that barrier may depend on the cell's width.", "r²SCAN": -0.12, "PBEsol": -0.1, "RPBE": -0.16}, {"member": "C", "note": "For C as an interstitial, at the boundary: at its highest point along [1-10] the two sides have sheared by 0.5 Å, which one defect couldn't do to a wide boundary, so that barrier may depend on the cell's width.", "r²SCAN": 0.08, "PBEsol": 0.22, "RPBE": 0.01}, {"member": "N", "r²SCAN": -0.06, "PBEsol": 0.01, "RPBE": -0.11}, {"member": "O", "r²SCAN": -0.07, "PBEsol": -0.07, "RPBE": -0.17}, {"member": "F", "r²SCAN": -0.17, "PBEsol": -0.28, "RPBE": -0.13}, {"member": "Si", "r²SCAN": 0.17, "PBEsol": 0.15, "RPBE": 0.2}, {"member": "S", "r²SCAN": 0.02, "PBEsol": -0.07, "RPBE": 0.05}, {"member": "Cl", "r²SCAN": 0.09, "PBEsol": 0.01, "RPBE": 0.04}, {"member": "Au's own atoms", "r²SCAN": -0.33, "PBEsol": -0.48, "RPBE": -0.31}], "agreement": {"margin": 0.05, "all methods": {"on_each_member's_sign": {"agree": 5, "disagree": 0, "too_close_to_tell": 5}, "on_each_pair's_order": {"agree": 27, "disagree": 2, "too_close_to_tell": 16}}, "PBEsol against r²SCAN": {"on_each_member's_sign": {"agree": 6, "disagree": 0, "too_close_to_tell": 4}, "on_each_pair's_order": {"agree": 32, "disagree": 2, "too_close_to_tell": 11}, "mean_difference": -0.023, "mean_absolute_difference_as_percent_of_the_mean_size": 60.5, "mean_absolute_difference_in_changes_between_members_as_percent_of_their_mean_size": 60.6}, "RPBE against r²SCAN": {"on_each_member's_sign": {"agree": 6, "disagree": 0, "too_close_to_tell": 4}, "on_each_pair's_order": {"agree": 33, "disagree": 0, "too_close_to_tell": 12}, "mean_difference": -0.018, "mean_absolute_difference_as_percent_of_the_mean_size": 38.6, "mean_absolute_difference_in_changes_between_members_as_percent_of_their_mean_size": 34.0}}}, {"quantity": "activation energy of that mover's dilute flux in the easiest direction less the perfect crystal's, in eV (with the segregation energy counted)", "methods_and_checks": ["r²SCAN forms and saddles in the DFT code, from a learned potential's search, with the other methods as single points on those structures, scaled to their own lattices. They're at 0 K, with one defect in a small periodic cell. Each activation energy counts from the lowest state in its own cell, so a boundary that binds the mover can have a higher one than the crystal and still carry more. H, B, C, N and O were made to travel only as interstitials. This sort missed its lab check, of activation energies in metals. Differences between guests in one metal were off by 0.41 eV, or 148% of their measured size. Differences between metals' self-diffusion were off by 0.50 eV, or 54% of their measured size. Most guests' measurements are of the triple product, which includes segregation, and were compared with the route's top over the guest in the perfect crystal. The median of three of our higher-energy boundaries stood for a polycrystal. Each was taken in its easiest direction, though a real polycrystal needs the harder ones too."], "members": [{"member": "H", "r²SCAN": -0.21, "PBEsol": -0.21, "RPBE": -0.17}, {"member": "B", "note": "For B as an interstitial, at the boundary: at its highest point along [1-10] the two sides have sheared by 0.6 Å, which one defect couldn't do to a wide boundary, so that barrier may depend on the cell's width.", "r²SCAN": -0.53, "PBEsol": -0.65, "RPBE": -0.45}, {"member": "C", "note": "For C as an interstitial, at the boundary: at its highest point along [1-10] the two sides have sheared by 0.5 Å, which one defect couldn't do to a wide boundary, so that barrier may depend on the cell's width.", "r²SCAN": -0.47, "PBEsol": -0.5, "RPBE": -0.42}, {"member": "N", "r²SCAN": -0.41, "PBEsol": -0.49, "RPBE": -0.37}, {"member": "O", "r²SCAN": -0.39, "PBEsol": -0.5, "RPBE": -0.36}, {"member": "F", "r²SCAN": -0.28, "PBEsol": -0.44, "RPBE": -0.28}, {"member": "Si", "r²SCAN": -0.27, "PBEsol": -0.22, "RPBE": -0.21}, {"member": "S", "r²SCAN": -0.28, "PBEsol": -0.4, "RPBE": -0.26}, {"member": "Cl", "r²SCAN": -0.3, "PBEsol": -0.45, "RPBE": -0.29}], "agreement": {"margin": 0.05, "all methods": {"on_each_member's_sign": {"agree": 9, "disagree": 0}, "on_each_pair's_order": {"agree": 21, "disagree": 0, "too_close_to_tell": 15}}, "PBEsol against r²SCAN": {"on_each_member's_sign": {"agree": 9, "disagree": 0}, "on_each_pair's_order": {"agree": 22, "disagree": 0, "too_close_to_tell": 14}, "mean_difference": -0.08, "mean_absolute_difference_as_percent_of_the_mean_size": 26.1, "mean_absolute_difference_in_changes_between_members_as_percent_of_their_mean_size": 67.1}, "RPBE against r²SCAN": {"on_each_member's_sign": {"agree": 9, "disagree": 0}, "on_each_pair's_order": {"agree": 26, "disagree": 0, "too_close_to_tell": 10}, "mean_difference": 0.0367, "mean_absolute_difference_as_percent_of_the_mean_size": 10.5, "mean_absolute_difference_in_changes_between_members_as_percent_of_their_mean_size": 24.0}}}]}